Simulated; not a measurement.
{"formula": "Ba4Ir3NbO12", "space_group": "R-3m", "property": "Bader charges", "method": {"name": "r²SCAN, with Bader's analysis of the density", "program": "our DFT code", "known_error": "In our tests on over 100 crystals, our DFT code's and VASP's mean charges of an element differed by 0.01 e in the median, and by about 0.3 e at most, in perchlorates, where our DFT code's match a calculation with all the electrons."}, "notes": ["Sites are numbered by element in the order of the structure's list, and are given only where an element's atoms differ by 0.05 e or more.", "A Bader charge is not an oxidation state: in a salt it's usually smaller, and in an alloy it also counts how the atoms share the space.", "Our own script averages the atoms' charges, and gives any maximum of the density on a bond between two like atoms of a non-metal or metalloid to those atoms.", "The values leave out spin–orbit coupling."], "caution": "The crystal's structure or ground state is in some doubt; see the notes after the results.", "values": {"mean_charges_e": {"Ba": 1.63, "Ir": 1.57, "Nb": 2.78, "O": -1.17}, "charges_of_unlike_sites_e": {"O1": -1.1, "O2": -1.23}, "mean_basin_volumes_Å3": {"Ba": 21.8, "Ir": 11.9, "Nb": 9.0, "O": 12.0}}, "structure": {"cell": {"a": 5.784, "c": 28.605}, "sites": [["Ba", "6c", 0, 0, 0.2143], ["Ba", "6c", 0, 0, 0.3707], ["Ir", "3a", 0, 0, 0], ["Ir", "6c", 0, 0, 0.0877], ["Nb", "3b", 0, 0, 0.5], ["O", "18h", 0.1599, 0.8401, 0.9563], ["O", "18h", 0.1637, 0.8363, 0.5394]], "relaxed_in": "r²SCAN", "starting_structure": "a guess, made by putting other elements into another crystal's structure, and relaxing or resizing it with learned potentials"}, "ground_state": {"method": "r²SCAN", "program": "our DFT code", "energy_above_hull_meV_per_atom": 0, "magnetic_order": "none"}, "notes_on_the_results": {"notes": ["The remaining notes are on the crystal's structure and ground state.", "In r²SCAN, a gap as narrow as this crystal's is often half the real one, or less."]}, "run_times": {"this_property": ["Our DFT code, r²SCAN single point with Bader charges (20 atoms, 196 k-points): 26 s on 4 vCPUs (AMD EPYC)."]}}